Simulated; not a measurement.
{"formula": "AlAsS4", "space_group": "P-42c", "property": "Bader charges", "method": {"name": "r²SCAN+rVV10, with Bader's analysis of the density", "program": "our DFT code", "known_error": "In our tests on over 100 crystals, our DFT code's and VASP's mean charges of an element differed by 0.01 e in the median, and by about 0.3 e at most, in perchlorates, where our DFT code's match a calculation with all the electrons."}, "notes": ["A Bader charge is not an oxidation state: in a salt it's usually smaller, and in an alloy it also counts how the atoms share the space.", "Our own script averages the atoms' charges, and gives any maximum of the density on a bond between two like atoms of a non-metal or metalloid to those atoms.", "The remaining notes are on the crystal's structure and ground state.", "The gap in r²SCAN+rVV10 is typically 20 to 30% too narrow, by our tests."], "structure": {"cell": {"a": 5.874, "c": 8.735}, "sites": [["Al", "2a", 0, 0, 0.25], ["As", "2b", 0.5, 0, 0.25], ["S", "8n", 0.205, 0.2611, 0.6166]], "relaxed_in": "r²SCAN+rVV10", "starting_structure": "a guess, made by putting other elements into another crystal's structure, and relaxing or resizing it with learned potentials"}, "values": {"mean_charges_e": {"Al": 2.35, "As": 1.17, "S": -0.88}, "mean_basin_volumes_Å3": {"Al": 5.2, "As": 14.3, "S": 32.8}}, "ground_state": {"method": "r²SCAN+rVV10", "program": "our DFT code", "energy_above_hull_meV_per_atom": 87, "magnetic_order": "none"}, "run_times": {"this_property": ["Our DFT code, r²SCAN+rVV10 single point with Bader charges (12 atoms, 150 k-points): 39 s on 4 vCPUs (Intel Xeon)."]}}